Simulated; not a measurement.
{"film": "amorphous In–Ga–Zn oxide (In:Ga:Zn = 4:2:3)", "defect": "one added Cl", "series": "Added Cl atoms in amorphous In–Ga–Zn oxide (In:Ga:Zn = 4:2:3), from site to site", "method": "Plane-wave PAW DFT in our DFT code, at the one k-point (¼, ¼, ¼) and at the film's own fixed lattice. r²SCAN found the structures, with the middle of a smooth cutoff at 330 eV in the searches and then at 540 eV. HSE06, DD-PBE0 and HISS are single points at those structures, at 510 eV. DD-PBE0 has 1/ε∞ = 0.267 of exact exchange, by the film's calculated ε∞, and HISS is a double range-separated hybrid. An even number of electrons was relaxed without spin, and then tested for a lower magnetic state in r²SCAN, but not in the hybrids. \"HSE06, relaxed\" is no single point, but has each structure converged again in HSE06. At each charge DFT relaxed starting structures about the site. Where a first round of those gave a form of the wanted sort, with an even number of electrons, a learned potential proposed more. The lowest form of that sort was taken, which needn't be the lowest in the cell. Where hops were searched, it then settled, step by step, into any lower minimum that it reaches with its charge kept, either over less than 0.2 eV or, if that minimum is no hop away, by a way no higher than its lowest hop. The film wasn't annealed about it. Only the ion Cl⁻ was searched, between the film's atoms or in the place of an O that it pushes out. The first starts lay within about 3.5 Å of the chosen O, and were followed wherever they relaxed to. A hop moves the defect by over 1.5 Å, or changes which anions are bonded to each other. It keeps its charge all the way, and in r²SCAN has a barrier back of at least 0.15 eV. Ways on which the charge leaves for a band weren't aimed at, and don't count. A move of under 2.5 Å counts only if the ion both loses a metal and gains one. Changing places with an O was hardly searched. A hop may only cross the void that it's in, and leaving that can take several times as much, so the lowest doesn't show how mobile it is. A hop's barrier is r²SCAN's highest saddle over the start, with no zero-point energy or correction for images. Where it has several, those within 0.1 eV of that one were tested too, and some lower ones, as where its prefactor is large. Its rate adds the waiting time over any of them that lengthens the wait by a quarter or more in some method. An untested one may still be the slowest. A rate is along that one way, and counts no time in any minimum but the start. A hop's end may fall further. A single hop may be undone, so these aren't the activation energies of diffusion. Climbing-image nudged elastic bands (NEBs) ran towards the likeliest neighbouring minima. A saddle was sought at each hump, and any that converged was relaxed down both sides, until saddles, or NEBs with no hump, joined the two ends, or a few rounds had run. The lowest hops found are given, with each sort of end in turn. Rates are from harmonic transition-state theory with quantum modes and no thermal expansion, times Skodje and Truhlar's tunnelling factor for a parabolic barrier. A prefactor is one saddle's rate divided by exp(−barrier/kT), so it includes the zero-point energy, which the barrier leaves out. Every method's rate has r²SCAN's prefactor, in which any other mode within 15 cm⁻¹ of zero counts as 15. The modes are the whole cell's, at the lower cutoff. Structures and charges are r²SCAN's. A way that was still unjoined after a few rounds of NEBs was dropped, unless those put it under every joined hop, in which case more were run. In, Ga and Zn count as bonded to O, F or N within 2.65, 2.35 and 2.5 Å, and to Cl within 0.35 more. Two anions are bonded within 2.1 Å, or 2.3 with Cl. A metal's count of O leaves out an added O₂. Its bond to O is broken or made if it passes that length by 0.15 Å on both sides.", "film's_making": "The film is modelled by 6 cubic, periodic and stoichiometric cells of 168 atoms, with no surface and no hydrogen of their own. A learned potential cooled each from a melt, at 10 K/ps from 1,900 to 700 K, at no pressure. 2 more of this film's cells were dropped for beginning to crystallise. r²SCAN relaxed the cells to zero pressure, though a cube keeps a shear stress of about 1 GPa, and aged them: it put a vacancy (neutral, and +2) or a proton at each O, or a hydride beside each metal atom, relaxed, undid that and relaxed again, and kept any form that was over 0.04 eV lower with no O–O or metal–metal bond. A wider search can still find lower ones. A sputtered or ALD film isn't made so, and its structure may differ.", "known_errors": "At 14 sites of seven such defects in two compositions, r²SCAN's search was repeated with about twice the starts and paths. Two, of F and Cl in an O's place, found lower starts and hadn't ended. Of the others' 14 lowest barriers, eight stayed within 0.05 eV, and six fell, by 3 to 23%, so a lower hop is often missed. Converged again in cells four times as large, in r²SCAN at the lower cutoff, 13 barriers moved by 0.06 eV (root mean square; 4% of their mean), and one of them by about 20%. Another, which moves 26 atoms, didn't converge there. At the same structures, 94 r²SCAN barriers, none of them O₂'s, differed in VASP by 0.05 eV (root mean square; 4% of their mean), and the oxide ion's by 9%. Against the RPA at the same structures, 131 barriers of F, Cl, N₂ and the oxide ion differed by 8% in r²SCAN, 4% in HSE06, 5% in DD-PBE0 and 14% in HISS (root mean squares, over their mean of 1.3 eV). These defects' prefactors weren't tested, and nor was the harmonic approximation.", "lab_check": "We know of no measured barrier or rate that is surely this defect's, so these values are unchecked.", "cell": {"atoms": "In32 Ga16 Zn24 O96", "side_Å": 13.0, "film's_density_g/cm³": 6.04}, "site": "cell 3, site 76, an O that was chosen at random, apart from its cell's others, though its defect then led to a lower form of the cell", "charges": [{"charge": "−1", "start": {"it_is": "a chloride ion", "its_anions": [{"atom": "Cl", "its_metals_(and_how_many_O_each_has)": "Zn at 2.62 Å (4 O), In at 2.71 Å (5 O), Zn at 2.78 Å (4 O), In at 2.82 Å (5 O), In at 2.82 Å (5 O)", "Bader_charge_e": -0.7}]}, "search": "42 relaxations at neighbouring places, 40 NEBs and 32 saddles, some of which may be the same", "hops": [{"hop": "Cl moves to another place", "its_move_Å": 4.1, "its_metals": {"kept": "In", "lost": "In2Zn2", "gained": "InZn2"}, "saddles_on_the_way": 5, "film's_change": {"furthest_move": "Cl by 4.10 Å", "move_over_0.5_Å": "1 Cl and 5 O", "bonds_broken": "3 In–O", "bonds_made": "1 In–O and 1 Ga–O"}, "saddle": {"its_unstable_mode_moves_most": "Cl", "its_anions": [{"atom": "Cl", "its_metals_(and_how_many_O_each_has)": "Zn at 2.33 Å (4 O), In at 2.51 Å (4 O), In at 2.72 Å (4 O)", "Bader_charge_e": -0.65}], "atoms_within_3.5_Å_of_the_moving_Cl_xyz": "Cl 0.00 0.00 0.00; Zn 0.25 2.01 -1.16; In 1.38 -1.99 -0.67; In -2.26 -0.52 1.42; O 0.46 -2.55 1.11; O -1.16 0.94 2.44; O 1.09 0.89 -2.56; O -2.37 -1.85 -0.08; O 0.87 2.84 0.63; O -1.82 2.16 -1.24; Ga -0.23 2.48 2.08; Zn -0.36 -0.19 -3.27; O 3.04 -0.78 -1.08; O 1.02 -1.75 -2.84", "imaginary_wavenumber_cm⁻¹": 38}, "end": {"it_is": "a chloride ion", "its_anions": [{"atom": "Cl", "its_metals_(and_how_many_O_each_has)": "Zn at 2.46 Å (4 O), In at 2.55 Å (4 O), Zn at 2.66 Å (4 O), In at 2.72 Å (4 O)", "Bader_charge_e": -0.66}]}, "end_over_the_start_eV": {"r²SCAN": 1.94, "HSE06": 1.94, "DD-PBE0": 1.95, "HISS": 2.09, "HSE06, relaxed": 1.93}, "barrier_eV": {"r²SCAN": 2.14, "HSE06": 2.17, "DD-PBE0": 2.19, "HISS": 2.35}, "barrier's_range_across_methods": {"eV": 0.22, "percent_of_their_mean": 10}, "repeats": [{"method": "r²SCAN in VASP 6.6.1, with its usual PAW potentials (In_d, Ga_d, Zn, O and Cl), at 600 eV and at the same k-point and structures. Where a filled level lies within 0.5 eV of the conduction edge, the lower of a singlet and a triplet is taken. A charged cell's PBEsol start warns of BRMIX, as it begins from neutral atoms.", "barrier_eV": 2.13}], "zero-point_change_eV": 0.0, "rates": {"100 °C": {"prefactor_THz": 1.8, "log10_of_the_rate_per_second": {"r²SCAN": -16.6, "HSE06": -17.1, "DD-PBE0": -17.3, "HISS": -19.6}, "range_in_decades": 3.0}, "250 °C": {"prefactor_THz": 1.6, "log10_of_the_rate_per_second": {"r²SCAN": -8.4, "HSE06": -8.7, "DD-PBE0": -8.9, "HISS": -10.5}, "range_in_decades": 2.1}, "400 °C": {"prefactor_THz": 1.6, "log10_of_the_rate_per_second": {"r²SCAN": -3.8, "HSE06": -4.1, "DD-PBE0": -4.2, "HISS": -5.4}, "range_in_decades": 1.6}}, "notes": ["At the saddle, a run in relaxed HSE06 failed."]}, {"hop": "Cl moves to another place", "its_move_Å": 3.03, "its_metals": {"kept": "Zn", "lost": "In3Zn", "gained": "In"}, "saddles_on_the_way": 3, "film's_change": {"furthest_move": "Cl by 3.03 Å", "move_over_0.5_Å": "1 Cl, 4 O, 1 In and 1 Ga", "bonds_broken": "5 In–O", "bonds_made": "3 In–O and 1 Ga–O"}, "saddle": {"its_unstable_mode_moves_most": "Cl", "its_anions": [{"atom": "Cl", "its_metals_(and_how_many_O_each_has)": "Zn at 2.29 Å (4 O), Zn at 2.61 Å (4 O)", "Bader_charge_e": -0.68}], "atoms_within_3.5_Å_of_the_moving_Cl_xyz": "Cl 0.00 0.00 0.00; Zn -2.24 -0.48 -0.03; Zn -0.16 1.82 1.87; O 1.71 1.27 1.87; O -1.96 0.99 1.85; O -1.80 -1.26 -1.87; Ga 2.66 -0.40 -1.35; O 1.30 -1.35 -2.47; O 2.93 -1.14 0.27; O 2.62 1.52 -1.23; Ga -0.35 -2.20 -2.49", "imaginary_wavenumber_cm⁻¹": 86}, "end": {"it_is": "a chloride ion", "its_anions": [{"atom": "Cl", "its_metals_(and_how_many_O_each_has)": "In at 2.47 Å (5 O), Zn at 2.49 Å (4 O)", "Bader_charge_e": -0.67}]}, "end_over_the_start_eV": {"r²SCAN": 1.52, "HSE06": 1.52, "DD-PBE0": 1.53, "HISS": 1.67, "HSE06, relaxed": 1.51}, "barrier_eV": {"r²SCAN": 2.28, "HSE06": 2.25, "DD-PBE0": 2.26, "HISS": 2.37, "HSE06, relaxed": 2.23}, "barrier's_range_across_methods": {"eV": 0.14, "percent_of_their_mean": 6}, "zero-point_change_eV": 0.01, "rates": {"100 °C": {"prefactor_THz": 0.96, "log10_of_the_rate_per_second": {"r²SCAN": -18.8, "HSE06": -18.3, "DD-PBE0": -18.5, "HISS": -20.0, "HSE06, relaxed": -18.1}, "range_in_decades": 1.9}, "250 °C": {"prefactor_THz": 1.0, "log10_of_the_rate_per_second": {"r²SCAN": -9.9, "HSE06": -9.6, "DD-PBE0": -9.8, "HISS": -10.8, "HSE06, relaxed": -9.5}, "range_in_decades": 1.3}, "400 °C": {"prefactor_THz": 1.0, "log10_of_the_rate_per_second": {"r²SCAN": -5.0, "HSE06": -4.8, "DD-PBE0": -4.9, "HISS": -5.7, "HSE06, relaxed": -4.7}, "range_in_decades": 1.0}}}], "barriers_of_the_other_hops_that_were_found,_in_r²SCAN_at_the_lower_cutoff_eV": [2.6, 2.69, 2.77], "notes": ["While its hops were searched, it settled 0.11 eV under the first search's lowest form, in r²SCAN, and they start from there."]}], "note_on_the_runs": "A run of rough relaxations has up to four, with the time of all and the steps of the longest.", "run_times": ["rough r²SCAN relaxations of a search, in our DFT code, 12 runs (169 atoms): 538 to 1,281 s each on 4 vCPUs (AMD EPYC, Intel Xeon).", "rough r²SCAN bands, with their saddles and descents, in our DFT code, 40 runs (169 atoms): 210 to 9,081 s each on 4 vCPUs (AMD EPYC, Intel Xeon).", "r²SCAN saddle search and single point, in our DFT code, 2 runs (169 atoms): 233 to 546 s each on 8 vCPUs (AMD EPYC, Intel Xeon).", "single points in HSE06, DD-PBE0, HISS, with the search for lower states, in our DFT code, 4 runs (169 atoms): 41 to 60 s each on one H100.", "r²SCAN relaxation and single point, in our DFT code, 2 runs (169 atoms): 159 to 184 s each on 8 vCPUs (AMD EPYC).", "HSE06 relaxation and single point, in our DFT code, 2 runs (169 atoms): 24 to 32 s each on one H100.", "the whole cell's rough r²SCAN force constants, by finite differences, in our DFT code, 3 runs (169 atoms): 184 to 204 s each on one H100.", "HSE06 saddle search and single point, in our DFT code (169 atoms): 37 s on one H100."]}